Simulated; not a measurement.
{"material": "amorphous Sb₂₃Ge₁₃Se₆₄", "family": "chalcogenide glasses", "design": {"Ge": 13, "As": 0, "Sb": 23, "Si": 0, "Ga": 0, "chalcogens": {"Se": 100}}, "nominal_atomic_percent": {"Sb": 23, "Ge": 13, "Se": 64.0}, "method": "One small cell of this glass, which a learned potential quenched from the melt. r²SCAN-D3 in the DFT code relaxed the atoms without spin, in a cell whose volume the potential had set, and HSE06 was run on the result. A gap lies between a cell's highest filled and lowest empty levels at Γ. The gap without tail states leaves about four orbitals per hundred atoms out of each band. The formation energy is from the elements' crystals, with no correction. The quench is many orders of magnitude faster than any real melt's, and the glass has no hydrogen or pores, so a deposited film may be denser or lighter. This composition may crystallise or unmix when it is really melted. In tests r²SCAN-D3 lowered the potential's resting cells by 20 to 75 meV/atom, so the potential's structures are approximate.", "check_against_measurements": "None of these values has been checked against measurements.", "atoms_in_the_cell": {"Ge": 10, "Sb": 18, "Se": 50}, "shows_crystalline_order": false, "formation_energy_ev_per_atom": -0.186, "relaxation": {"converged": true, "steps": 27, "energy_change_ev": -2.62, "largest_force_left_ev_per_angstrom": 0.048}, "structure_from_the_learned_potential": {"cubic_cell_side_angstrom": 13.438, "positions_angstrom": {"Ge": [[7.385, 2.399, 10.037], [11.078, 5.796, 12.248], [12.898, 0.673, 4.064], [11.54, 10.286, 3.996], [4.892, 11.748, 5.735], [3.059, 6.851, 1.923], [10.7, 9.32, 11.57], [3.873, 0.197, 13.07], [13.243, 10.972, 9.642], [3.728, 5.359, 5.488]], "Sb": [[0.142, 3.354, 9.762], [12.183, 2.434, 0.481], [11.719, 8.467, 6.822], [4.62, 6.933, 9.964], [0.1, 4.202, 5.998], [1.535, 11.742, 6.265], [8.913, 0.577, 4.785], [7.826, 9.583, 3.752], [4.491, 11.347, 2.029], [10.744, 12.571, 0.727], [6.943, 9.905, 10.514], [3.66, 2.636, 10.644], [8.476, 3.545, 12.921], [6.209, 8.329, 6.934], [0.859, 8.23, 12.119], [12.599, 6.736, 2.748], [5.613, 2.497, 5.761], [6.341, 6.137, 2.664]], "Se": [[1.426, 10.795, 11.335], [8.8, 2.515, 8.11], [2.514, 12.899, 1.436], [3.724, 3.396, 4.166], [2.563, 0.297, 11.11], [0.118, 13.111, 8.548], [5.674, 12.092, 13.221], [5.558, 13.043, 3.842], [5.527, 4.9, 6.957], [1.4, 5.387, 2.742], [0.4, 9.155, 8.174], [8.187, 0.378, 7.332], [3.643, 12.725, 7.479], [5.439, 1.358, 9.251], [5.149, 8.596, 11.868], [12.2, 4.813, 8.13], [2.1, 2.735, 8.226], [0.236, 2.36, 2.609], [8.241, 1.065, 11.762], [9.48, 6.043, 0.493], [4.656, 5.592, 0.741], [8.57, 9.616, 12.543], [7.748, 2.887, 4.316], [4.349, 7.281, 4.059], [11.533, 5.377, 4.67], [12.585, 12.063, 2.733], [11.288, 1.411, 5.613], [10.732, 10.801, 6.145], [12.698, 0.13, 12.847], [10.584, 3.641, 11.326], [10.07, 9.309, 2.433], [13.296, 5.642, 12.984], [6.851, 10.902, 6.813], [7.05, 4.555, 10.98], [3.264, 10.224, 4.901], [12.194, 9.418, 13.385], [1.614, 0.546, 5.001], [2.235, 8.815, 0.922], [10.92, 7.274, 10.373], [12.009, 1.251, 9.413], [6.676, 8.501, 1.688], [10.911, 11.13, 10.066], [13.301, 8.713, 4.531], [3.859, 8.751, 8.309], [8.283, 7.49, 5.149], [2.344, 6.094, 10.778], [10.037, 1.478, 1.664], [1.756, 6.195, 6.481], [7.768, 7.935, 9.017], [4.671, 2.386, 13.205]]}}, "structure_relaxed_by_dft": {"cubic_cell_side_angstrom": 13.438, "positions_angstrom": {"Ge": [[7.21, 2.312, 9.706], [10.564, 5.609, 12.656], [13.0, 0.668, 3.885], [11.872, 10.217, 4.152], [4.668, 11.527, 5.663], [3.359, 6.899, 1.893], [10.461, 9.227, 11.94], [4.098, 0.727, 13.384], [13.274, 10.794, 9.96], [3.7, 5.18, 5.26]], "Sb": [[13.158, 3.11, 9.572], [11.992, 2.213, 0.071], [11.828, 8.602, 7.059], [4.91, 7.531, 10.442], [0.053, 3.99, 5.639], [1.355, 11.599, 6.349], [8.944, 0.779, 4.442], [8.165, 10.276, 4.145], [4.369, 11.561, 2.036], [10.477, 12.421, 0.965], [7.343, 10.325, 10.125], [3.614, 2.733, 10.299], [7.409, 3.193, 12.907], [6.409, 7.841, 6.916], [0.957, 8.206, 12.445], [13.03, 6.556, 2.426], [5.726, 2.431, 5.619], [6.949, 6.657, 2.426]], "Se": [[1.481, 10.644, 11.644], [8.943, 2.29, 8.051], [2.608, 13.364, 1.613], [3.786, 3.215, 4.001], [2.701, 0.611, 11.472], [0.424, 12.928, 9.003], [5.86, 12.575, 0.143], [5.668, 12.908, 4.002], [5.362, 4.741, 6.896], [1.831, 5.138, 2.203], [0.519, 9.044, 8.53], [8.251, 0.283, 6.992], [3.555, 12.327, 7.571], [5.261, 1.407, 8.757], [4.89, 10.074, 10.928], [12.052, 4.58, 7.736], [1.896, 2.52, 8.31], [0.176, 2.207, 2.279], [7.703, 0.961, 11.584], [9.317, 6.072, 1.172], [5.229, 6.455, 0.465], [8.213, 9.644, 12.492], [7.851, 3.094, 4.21], [4.489, 7.148, 4.034], [11.689, 5.132, 4.141], [12.708, 11.959, 2.686], [11.32, 1.231, 5.436], [11.042, 11.013, 6.226], [12.03, 13.148, 12.591], [10.148, 3.562, 11.606], [10.411, 8.849, 2.736], [12.743, 5.282, 0.133], [6.699, 10.516, 6.522], [6.804, 4.441, 10.633], [3.01, 10.207, 4.702], [11.801, 9.644, 0.381], [1.495, 0.488, 5.199], [2.261, 8.903, 1.234], [10.796, 7.158, 10.861], [11.909, 0.824, 8.95], [6.699, 9.267, 2.284], [10.891, 10.769, 10.144], [0.01, 8.641, 4.942], [4.084, 7.843, 7.968], [9.214, 7.997, 4.782], [2.595, 6.641, 11.194], [9.886, 1.535, 1.495], [1.686, 5.957, 6.208], [7.904, 7.979, 9.025], [4.799, 2.935, 0.235]]}}, "run_times": ["a learned potential's quench at 0.5 K/ps in LAMMPS, 4 melts to a run, 4 runs (400 atoms): 7,168 to 7,198 s each on 4 vCPUs (AMD EPYC).", "a learned potential's quench of 6 small cells in LAMMPS (78 atoms): 289 s on 4 vCPUs (AMD EPYC).", "r²SCAN-D3 relaxation, 6 runs (78 to 80 atoms): 125 to 429 s each on 16 vCPUs (AMD EPYC, Intel Xeon).", "r²SCAN-D3 single point, 6 runs (78 to 80 atoms): 16 to 20 s each on 16 vCPUs (AMD EPYC, Intel Xeon).", "HSE06 single point, 6 runs (78 to 80 atoms): 28 to 48 s each on 16 vCPUs (AMD EPYC)."]}